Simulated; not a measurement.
{"formula": "ScRh4Ge2", "space_group": "Pnma", "property": "plasma frequency and Fermi velocity", "method": {"name": "r²SCAN", "program": "The DFT code and BoltzTraP2 26.3.1", "known_error": "In our tests on 28 metals, its plasma frequencies missed the measured ones by 13% in the median and were mostly too high, most of all in the magnets Fe and FeSn, at 1.7 and 2.6 times the measured."}, "notes": ["BoltzTraP2 interpolated the bands from 1584 irreducible k-points. The sums over the Fermi surface are at 300 K, without spin–orbit coupling. The plasma frequency is Drude's, unscreened. All electrons are taken to have one mean free path λ, which isn't calculated. Correlations that make electrons heavier are left out."], "structure": {"cell": {"a": 11.229, "b": 4.094, "c": 9.029}, "sites": [["Sc", "4c", 0.1744, 0.25, 0.1449], ["Rh", "4c", 0.0017, 0.25, 0.8845], ["Rh", "4c", 0.1563, 0.25, 0.4918], ["Rh", "4c", 0.2338, 0.25, 0.7941], ["Rh", "4c", 0.4352, 0.25, 0.1703], ["Ge", "4c", 0.3606, 0.25, 0.4158], ["Ge", "4c", 0.4407, 0.25, 0.8788]], "relaxed_in": "r²SCAN", "starting_structure": "a guess, made by putting other elements into another crystal's structure, and relaxing or resizing it with learned potentials"}, "values": {"plasma_frequency_eV": 2.07, "rms_fermi_velocity_1e5_m_per_s": 2.46, "resistivity_times_mean_free_path_1e-16_ohm_m2": 30.4, "lowest_plasma_frequency_eV": 1.61, "highest_plasma_frequency_eV": 2.71, "resistivity_times_mean_free_path_along_best_axis_1e-16_ohm_m2": 18.3, "resistivity_times_mean_free_path_along_worst_axis_1e-16_ohm_m2": 49.2}, "ground_state": {"method": "r²SCAN", "program": "dft", "energy_above_hull_meV_per_atom": 0, "magnetic_order": "none"}, "notes_on_the_results": {"notes": ["The plasma frequency is 2.71 eV along b, 1.69 along c and 1.61 along a, with a root mean square of 2.07. On their own k-mesh, these sums have 0.40 states per eV and atom at the Fermi level.", "The resistivity times λ is 18.3 × 10⁻¹⁶ Ω m² along b, 42.3 along c and 49.2 along a, with a harmonic mean of 30.4."]}, "run_times": {"this_property": ["r²SCAN single point with band energies, 12 runs (28 atoms, 120 k-points): from 23 s (bands at 46 k-points) to 2.8 min (bands at 528 k-points) on 16 vCPUs (Intel Xeon), summing to 21 min.", "BoltzTraP2, band interpolation and Boltzmann transport, 5 runs (28 atoms, 10 bands): from 3 s (46 irreducible k-points) to 14 s (1,584 irreducible k-points) on 4 vCPUs (Intel Xeon), summing to 30 s.", "Together these used 5.6 vCPU-hours."]}}